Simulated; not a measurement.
{"formula": "HfTa5Mn6", "space_group": "Cmmm", "property": "plasma frequency and Fermi velocity", "method": {"name": "r²SCAN", "program": "The DFT code and BoltzTraP2 26.3.1", "known_error": "In our tests on 28 metals, its plasma frequencies missed the measured ones by 13% in the median and were mostly too high, most of all in the magnets Fe and FeSn, at 1.7 and 2.6 times the measured."}, "notes": ["BoltzTraP2 interpolated the bands from 3531 irreducible k-points. The sums over the Fermi surface are at 300 K, without spin–orbit coupling. The plasma frequency is Drude's, unscreened. All electrons are taken to have one mean free path λ, which isn't calculated. Correlations that make electrons heavier are left out."], "structure": {"cell": {"a": 4.323, "b": 12.968, "c": 6.122}, "sites": [["Hf", "2a", 0, 0, 0], ["Ta", "2d", 0, 0, 0.5], ["Ta", "4i", 0, 0.3325, 0], ["Ta", "4j", 0, 0.3333, 0.5], ["Mn", "4l", 0, 0.5, 0.255], ["Mn", "8n", 0, 0.1689, 0.2525]], "relaxed_in": "r²SCAN", "starting_structure": "a guess, made by putting other elements into another crystal's structure, and relaxing or resizing it with learned potentials"}, "values": {"plasma_frequency_eV": 4.7, "rms_fermi_velocity_1e5_m_per_s": 6.36, "resistivity_times_mean_free_path_1e-16_ohm_m2": 15.2, "lowest_plasma_frequency_eV": 4.43, "highest_plasma_frequency_eV": 4.85, "resistivity_times_mean_free_path_along_best_axis_1e-16_ohm_m2": 14.6, "resistivity_times_mean_free_path_along_worst_axis_1e-16_ohm_m2": 16.5}, "ground_state": {"method": "r²SCAN", "program": "dft", "energy_above_hull_meV_per_atom": 31, "magnetic_order": "none"}, "notes_on_the_results": {"notes": ["The plasma frequency is 4.85 eV along c, 4.81 along a and 4.43 along b, with a root mean square of 4.70. On their own k-mesh, these sums have 0.30 states per eV and atom at the Fermi level.", "The resistivity times λ is 14.6 × 10⁻¹⁶ Ω m² along c, 14.7 along a and 16.5 along b, with a harmonic mean of 15.2."]}, "run_times": {"this_property": ["r²SCAN single point with band energies, 13 runs (12 atoms, 270 k-points): from 6 s (bands at 88 k-points) to 45 s (bands at 883 k-points) on 16 vCPUs, summing to 4.8 min.", "BoltzTraP2, band interpolation and Boltzmann transport, 4 runs (12 atoms, 9 bands): from 6 s (88 irreducible k-points) to 13 s (1,296 irreducible k-points) on 4 vCPUs (Intel Xeon), summing to 32 s.", "BoltzTraP2, band interpolation and Boltzmann transport (12 atoms, 9 bands, 3,531 irreducible k-points): 41 s on 32 vCPUs (Intel Xeon).", "Together these used 1.7 vCPU-hours."]}}